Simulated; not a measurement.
{"property": "ideal tensile strength", "host": "W", "host_structure": "bcc", "load": "tension along [1 0 0]", "guest": "Sc on 1 of 16 W sites", "cell": "W15Sc", "series": ["The ideal strength of bcc W in tension along [1 0 0], with a guest on 1 of 16 W sites", "The ideal strength of bcc W in tension along [1 0 0], by its share of Sc on W sites"], "definition": "The crystal is stretched along [1 0 0], which is z, with its atoms and the other five stresses relaxed. The x axis is along [0 1 0]. The guests form an ordered, neutral superlattice, whether or not so much would dissolve. Its planes of guests can set the peak, so a random solution's strength may be quite different. The ideal strength is the first peak of the true stress against the engineering strain, along a path that keeps the cell's periodicity and the symmetry that the load leaves. It is an upper bound for a crystal with no defects, and real ones usually fail far below it.", "method": "r²SCAN, PBEsol and RPBE each relaxed the crystal and followed its own path, in VASP 6.6.1 (a patched build), in a cell of 16 atoms with 432 k-points and Methfessel–Paxton smearing of 0.2 eV. All values are from plane waves to 600 eV and the PAW datasets W_sv_GW and Sc_sv_GW. Stresses were corrected for the basis's Pulay stress. An optimiser of ours relaxed whatever the load's symmetry leaves free, until what was left should change the stress by about 1% or 0.02 GPa, though a point, even the peak, can be some 6% high where the crystal is about to give way. The highest point was then nudged, within that symmetry, and relaxed again more tightly. A fall of under 2% or 0.12 GPa isn't counted as a peak. The peak is the highest calculated point, so its strain can be off by half a step, and its stress can be about 2% low. The runs had no spin, and at the highest stress a start from parallel moments found no lower state. With no load, the cell was also relaxed from a shake, which found nothing over 0.015 eV lower. The pure host's path, on its own usual k-mesh, was tested near its highest stress, and further back if it was unstable there. The test took the phonons by finite displacements (Phonopy), at the 32 wavevectors of a supercell of 32 atoms with 216 k-points, and long waves in every direction from the elastic constants under that stress. It misses instabilities at other wavevectors, and any that has healed by that strain. Wavevectors are in the conventional cell's reciprocal vectors. There is no spin–orbit coupling, zero-point motion or temperature.", "known_errors": "Values of this sort haven't been checked against measurements. In a sample of cases, a finer k-mesh with less smearing moved most peaks by under 1%, but several metals' by up to 7%. Where a curve pauses, the mesh can also decide whether that pause counts as the first peak, and so change the value severalfold. Single points in a second code, our DFT code, on the same structures gave most peak stresses within 2%, and all over 1 GPa within 6%. A metal's first slope is less certain than its peak. In tests of a metal with a guest, the finer mesh moved changes from the pure host of under 20% by up to 2 percentage points, so a smaller change means little.", "peak_stress_GPa": {"r2SCAN": 31.3, "PBEsol": 29.5, "RPBE": 26.8}, "strain_at_the_peak_percent": {"r2SCAN": 15.0, "PBEsol": 15.0, "RPBE": 15.0}, "how_the_path_ends": {"r2SCAN, PBEsol and RPBE": "The stress passes through a smooth peak."}, "earlier_instability": "Whether a distortion that the path forbids sets in earlier wasn't tested. In r²SCAN, in the pure host, no tested phonon or long wave is clearly unstable at a strain of 12.5%, where the stress is 96% of its highest.", "pure_host_peak_stress_on_the_same_k_points_GPa": {"r2SCAN": 32.3, "PBEsol": 29.8, "RPBE": 27.4}, "agreement_on_the_change": "A method is within 2 percentage points of zero, so the sign is unsure. The methods span 2.3 percentage points, or 105% of their mean size.", "unstrained_crystal": {"space_group": "Pm-3m (221)", "conventional_cell_to_which_the_indices_refer_as_a_mean_over_the_supercell": {"r2SCAN": {"a_ang": 3.175}, "PBEsol": {"a_ang": 3.161}, "RPBE": {"a_ang": 3.205}}, "volume_that_the_guest_adds_good_to_about_1_r2SCAN_ang3": 2.1, "structure_r2SCAN": {"cell_ang": [[0.0, 6.351, 0.0], [6.351, 0.0, 0.0], [0.0, 0.0, -6.351]], "atoms_ang": ["W 1.603 4.747 -4.747", "W 4.747 1.603 -4.747", "W 0.000 0.000 -3.175", "W 1.603 1.603 -1.603", "W 3.175 0.000 0.000", "W 0.000 3.175 0.000", "W 1.603 1.603 -4.747", "W 3.175 3.175 -3.175", "W 4.747 1.603 -1.603", "W 1.603 4.747 -1.603", "W 3.175 3.175 0.000", "W 4.747 4.747 -4.747", "W 0.000 3.175 -3.175", "W 3.175 0.000 -3.175", "W 4.747 4.747 -1.603", "Sc 0.000 0.000 0.000"]}}, "path_r2SCAN": {"columns": ["strain_percent", "stress_GPa", "energy_meV_per_atom", "volume_change_percent", "strain_along_x_percent", "strain_along_y_percent", "the_W–W_bond_that_stretches_most_ang"], "rows": ["0.0 | 0.02 | 0.0 | 0.0 | 0.0 | 0.0 | 3.207", "1.0 | 3.86 | 1.9 | 0.4 | -0.3 | -0.3 | 3.242", "2.5 | 9.22 | 11.6 | 1.1 | -0.7 | -0.7 | 3.294", "5.0 | 17.0 | 44.1 | 2.3 | -1.3 | -1.3 | 3.383", "7.5 | 22.8 | 92.7 | 3.3 | -2.0 | -2.0 | 3.475", "10.0 | 26.8 | 151.9 | 4.1 | -2.7 | -2.7 | 3.569", "12.5 | 29.9 | 218.7 | 4.9 | -3.4 | -3.4 | 3.664", "15.0 | 31.3 | 289.8 | 5.6 | -4.2 | -4.2 | 3.768", "17.5 | 31.0 | 360.7 | 6.0 | -5.0 | -5.0 | 3.878", "20.0 | 29.6 | 428.2 | 6.3 | -5.9 | -5.9 | 4.002"]}, "path_PBEsol_strain_percent_and_stress_GPa": "0.0 0.0; 1.0 3.88; 2.5 9.27; 5.0 16.9; 7.5 22.5; 10.0 26.1; 12.5 28.6; 15.0 29.5; 17.5 28.8", "path_RPBE_strain_percent_and_stress_GPa": "0.0 0.0; 1.0 3.46; 2.5 8.25; 5.0 15.2; 7.5 20.2; 10.0 23.6; 12.5 26.0; 15.0 26.8; 17.5 26.1", "at_the_highest_stress_r2SCAN": {"space_group": "P4/mmm (123)", "stresses_xx_yy_zz_yz_xz_xy_GPa_tension_positive": [0.0, 0.0, 31.3, 0.0, 0.0, 0.0], "bonds_in_the_cell_with_their_lengths_unstrained_and_here_ang": ["4 W–W: 3.21 to 3.77", "2 W–Sc: 3.18 to 3.65", "6 W–W: 3.18 to 3.65", "4 W–W: 3.14 to 3.54", "8 W–W: 2.74 to 2.85", "16 W–W: 2.76 to 2.86", "8 W–Sc: 2.78 to 2.87", "4 more sets", "8 W–W: 3.21 to 3.07", "12 W–W: 3.18 to 3.04", "4 W–Sc: 3.18 to 3.04"], "structure": {"cell_ang": [[0.0, 6.085, 0.0], [6.085, 0.0, 0.0], [0.0, 0.0, -7.303]], "atoms_ang": ["W 1.534 4.551 -5.419", "W 4.551 1.534 -5.419", "W 0.000 0.000 -3.652", "W 1.534 1.534 -1.884", "W 3.042 0.000 0.000", "W 0.000 3.042 0.000", "W 1.534 1.534 -5.419", "W 3.042 3.042 -3.652", "W 4.551 1.534 -1.884", "W 1.534 4.551 -1.884", "W 3.042 3.042 0.000", "W 4.551 4.551 -5.419", "W 0.000 3.042 -3.652", "W 3.042 0.000 -3.652", "W 4.551 4.551 -1.884", "Sc 0.000 0.000 0.000"]}}, "run_times": ["r²SCAN relaxation of the crystal, in VASP, 2 runs (1 atoms): 32 to 237 s each on 16 vCPUs (AMD EPYC).", "r²SCAN relaxations of the crystal with its guest, in VASP (16 atoms): 2,507 s on 32 vCPUs (AMD EPYC).", "r²SCAN relaxations along the path, in VASP, 4 runs (16 atoms): 1,035 to 1,478 s each on 32 vCPUs (AMD EPYC, Intel Xeon).", "r²SCAN relaxations along the path, in VASP, 2 runs (1 atoms): 268 to 558 s each on 16 vCPUs (AMD EPYC, Intel Xeon).", "r²SCAN phonons and stiffness of the unstrained crystal, in VASP (32 atoms): 3,227 s on 32 vCPUs (AMD EPYC).", "r²SCAN phonons and stiffness of the strained crystal, in VASP (32 atoms): 3,021 s on 32 vCPUs (AMD EPYC).", "r²SCAN single point at the peak, and a trial of moments, in VASP (16 atoms): 853 s on 32 vCPUs (Intel Xeon).", "PBEsol relaxation of the crystal, in VASP (16 atoms): 334 s on 32 vCPUs (AMD EPYC).", "PBEsol relaxations along the path, in VASP, 2 runs (16 atoms): 943 to 1,322 s each on 32 vCPUs (AMD EPYC, Intel Xeon).", "PBEsol relaxation of the crystal, in VASP (1 atoms): 34 s on 16 vCPUs (Intel Xeon).", "PBEsol relaxations along the path, in VASP (1 atoms): 265 s on 16 vCPUs (AMD EPYC).", "RPBE relaxation of the crystal, in VASP (16 atoms): 277 s on 32 vCPUs (AMD EPYC).", "RPBE relaxations along the path, in VASP, 2 runs (16 atoms): 1,321 to 1,410 s each on 32 vCPUs (AMD EPYC, Intel Xeon).", "RPBE relaxation of the crystal, in VASP (1 atoms): 74 s on 16 vCPUs (AMD EPYC).", "RPBE relaxations along the path, in VASP (1 atoms): 141 s on 16 vCPUs (Intel Xeon)."]}